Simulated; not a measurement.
{"formula": "Sr3PBr3", "space_group": "I4_132", "property": "phonon spectrum", "method": {"name": "harmonic phonons by finite displacements in r²SCAN+rVV10", "program": "The DFT code for the forces and phonopy 4.13 for the interpolation, with our own scripts for the force constants and sums", "known_error": "In our tests of r²SCAN on insulators without moments, the highest optical frequency at Γ, without any longitudinal shift, was typically 1.3% from the measured one (91 crystals) and the entropy at 298 K 1.2% (62), with nine in ten within about 6 and 4%, but one soft polar mode was 30% too low."}, "notes": ["The force constants are from frozen waves at 2 distinct wavevectors, on a superlattice that is at least 12 Å across.", "The LO–TO splitting is from Born charges and ε∞ found by perturbation theory with r²SCAN.", "The optical frequencies at Γ are without the shift of the longitudinal modes.", "The sums over the modes are given whether or not the crystal survives to each temperature, and leave out anharmonicity and thermal expansion.", "An instability between the calculated wavevectors could be missed, as could a weak one to a uniform strain.", "The Debye temperature is that of a Debye spectrum with the same mean frequency, and can lie far from the usual one, which rests on the sound waves.", "The dispersion's lines are in the reciprocal axes of the conventional cell, and run from Γ up to the wave that doubles the primitive cell. A point with * is interpolated, which is least sure for the lowest branches, and can make a real mode imaginary. At ζ = 0 the longitudinal modes have their shift for that direction.", "The remaining notes are on the crystal's structure and ground state.", "The gap in r²SCAN+rVV10 is typically 20 to 30% too narrow, by our tests."], "caution": "The crystal's structure or ground state is in some doubt; see the notes after the results.", "values": {"has_imaginary_modes": false, "highest_frequency_cm-1": 277, "optical_frequencies_at_gamma_cm-1": [47, 47, 47, 53, 60, 60, 60, 61, 61, 61, 61, 61, 70, 70, 70, 78, 78, 78, 83, 83, 83, 84, 84, 89, 89, 89, 94, 96, 96, 96, 96, 96, 97, 103, 103, 103, 110, 110, 110, 111, 111, 111, 113, 113, 113, 116, 116, 116, 118, 118, 118, 122, 122, 122, 123, 123, 128, 149, 149, 149, 151, 151, 151, 153, 153, 153, 153, 153, 157, 220, 220, 220, 224, 245, 245, 245, 253, 253, 253, 257, 257], "highest_longitudinal_frequency_at_gamma_cm-1": 277, "frequencies_at_zone_boundary_cm-1": {"H": [25, 32, 32, 42, 42, 42, 43, 43, 43, 53, 53, 60, 65, 65, 65, 74, 74, 74, 84, 85, 85, 85, 86, 86, 86, 89, 89, 89, 90, 90, 92, 92, 92, 94, 94, 94, 109, 109, 109, 110, 110, 111, 111, 111, 111, 111, 112, 112, 112, 117, 117, 117, 119, 123, 123, 123, 129, 129, 133, 133, 133, 134, 143, 143, 143, 147, 147, 147, 166, 168, 168, 168, 224, 224, 233, 233, 233, 241, 249, 249, 249, 260, 260, 260]}, "dispersion_cm-1": {"(ζ, 0, 0)": {"ζ = 0": [0, 0, 0, 47, 47, 47, 53, 60, 60, 60, 61, 61, 61, 61, 62, 70, 70, 70, 78, 78, 79, 83, 83, 83, 85, 85, 89, 89, 89, 94, 96, 96, 96, 96, 96, 97, 103, 103, 104, 110, 110, 110, 111, 111, 111, 113, 113, 114, 116, 116, 118, 118, 118, 120, 122, 122, 123, 123, 128, 137, 149, 149, 149, 151, 151, 151, 153, 153, 153, 153, 153, 157, 220, 220, 224, 229, 245, 245, 253, 253, 253, 257, 257, 277], "ζ = 1/2*": [21, 21, 41, 42, 46, 46, 50, 51, 57, 58, 61, 62, 65, 66, 70, 71, 73, 75, 77, 79, 81, 82, 83, 84, 86, 87, 88, 88, 90, 91, 91, 93, 93, 94, 95, 96, 97, 100, 102, 107, 107, 108, 110, 112, 112, 113, 114, 115, 116, 117, 118, 119, 120, 120, 124, 124, 125, 126, 132, 133, 140, 142, 143, 144, 147, 148, 150, 153, 162, 162, 162, 165, 221, 222, 227, 232, 238, 241, 252, 254, 255, 256, 257, 272], "ζ = 1": [25, 32, 32, 42, 42, 42, 43, 43, 43, 53, 53, 60, 65, 65, 65, 74, 74, 74, 84, 85, 85, 85, 86, 86, 86, 89, 89, 89, 90, 90, 92, 92, 92, 94, 94, 94, 109, 109, 109, 110, 110, 111, 111, 111, 111, 111, 112, 112, 112, 117, 117, 117, 119, 123, 123, 123, 129, 129, 133, 133, 133, 134, 143, 143, 143, 147, 147, 147, 166, 168, 168, 168, 224, 224, 233, 233, 233, 241, 249, 249, 249, 260, 260, 260]}, "(ζ, ζ, 0)": {"ζ = 0": [0, 0, 0, 47, 47, 47, 53, 60, 60, 60, 61, 61, 61, 61, 62, 70, 70, 70, 78, 78, 79, 83, 83, 83, 85, 85, 89, 89, 89, 94, 96, 96, 96, 96, 96, 97, 103, 103, 104, 110, 110, 110, 111, 111, 111, 113, 113, 114, 116, 116, 118, 118, 118, 120, 122, 122, 123, 123, 128, 137, 149, 149, 149, 151, 151, 151, 153, 153, 153, 153, 153, 157, 220, 220, 224, 229, 245, 245, 253, 253, 253, 257, 257, 277], "ζ = 1/4*": [15, 23, 32, 44, 46, 49, 52, 57, 59, 60, 62, 62, 63, 65, 67, 73, 74, 75, 77, 79, 80, 82, 83, 83, 85, 85, 86, 87, 88, 91, 92, 94, 95, 95, 96, 98, 98, 99, 102, 104, 108, 109, 110, 111, 112, 112, 114, 116, 116, 118, 118, 118, 120, 121, 123, 123, 124, 125, 130, 134, 141, 143, 147, 148, 149, 150, 153, 155, 157, 158, 159, 162, 220, 221, 225, 231, 239, 243, 250, 253, 256, 256, 259, 276], "ζ = 1/2*": [24, 33, 40, 44, 51, 52, 53, 54, 54, 61, 64, 64, 65, 68, 69, 73, 77, 77, 78, 78, 79, 79, 81, 84, 84, 86, 87, 89, 89, 91, 91, 91, 91, 95, 95, 95, 97, 97, 100, 101, 106, 106, 106, 108, 112, 113, 113, 115, 116, 117, 118, 122, 122, 122, 124, 124, 126, 126, 134, 134, 135, 136, 147, 147, 147, 149, 152, 156, 160, 160, 163, 163, 221, 222, 230, 233, 235, 240, 245, 252, 256, 258, 260, 275]}, "(ζ, ζ, ζ)": {"ζ = 0": [0, 0, 0, 47, 47, 47, 53, 60, 60, 60, 61, 61, 61, 61, 62, 70, 70, 70, 78, 78, 79, 83, 83, 83, 85, 85, 89, 89, 89, 94, 96, 96, 96, 96, 96, 97, 103, 103, 104, 110, 110, 110, 111, 111, 111, 113, 113, 114, 116, 116, 118, 118, 118, 120, 122, 122, 123, 123, 128, 137, 149, 149, 149, 151, 151, 151, 153, 153, 153, 153, 153, 157, 220, 220, 224, 229, 245, 245, 253, 253, 253, 257, 257, 277], "ζ = 1/2*": [37, 37, 39, 39, 49, 49, 59, 59, 62, 62, 67, 67, 68, 68, 74, 74, 75, 75, 75, 75, 81, 81, 82, 82, 86, 86, 86, 86, 90, 90, 90, 90, 95, 95, 96, 96, 98, 98, 98, 98, 100, 100, 105, 105, 106, 106, 108, 108, 121, 121, 123, 123, 123, 123, 125, 125, 128, 128, 129, 129, 141, 141, 142, 142, 154, 154, 156, 156, 156, 156, 162, 162, 223, 223, 228, 228, 238, 238, 252, 252, 254, 254, 271, 271], "ζ = 1": [25, 32, 32, 42, 42, 42, 43, 43, 43, 53, 53, 60, 65, 65, 65, 74, 74, 74, 84, 85, 85, 85, 86, 86, 86, 89, 89, 89, 90, 90, 92, 92, 92, 94, 94, 94, 109, 109, 109, 110, 110, 111, 111, 111, 111, 111, 112, 112, 112, 117, 117, 117, 119, 123, 123, 123, 129, 129, 133, 133, 133, 134, 143, 143, 143, 147, 147, 147, 166, 168, 168, 168, 224, 224, 233, 233, 233, 241, 249, 249, 249, 260, 260, 260]}}, "density_of_states": {"bin_width_cm-1": 20, "percent_of_modes": [0, 3, 8, 13, 21, 16, 12, 9, 3, 0, 0, 6, 6, 2]}, "mean_frequency_cm-1": 120, "mean_frequency_by_element_cm-1": {"Sr": 115, "P": 228, "Br": 89}, "debye_temperature_of_the_mean_frequency_K": 230, "widest_gap_cm-1": 52, "branch_groups": [{"branches": 72, "range_cm-1": [0, 168], "kinetic_energy_percent": {"Br": 50, "Sr": 48}}, {"branches": 12, "range_cm-1": [220, 277], "kinetic_energy_percent": {"P": 90}}], "zero_point_energy_meV_per_atom": 22.3, "vibrational_free_energy_meV_per_atom": {"50 K": 21, "100 K": 15, "200 K": -12, "298 K": -50, "600 K": -212, "1000 K": -485}, "vibrational_entropy_J_per_K_mol_atoms": {"50 K": 6.8, "100 K": 17.7, "200 K": 32.6, "298 K": 42.1, "600 K": 59.2, "1000 K": 71.9}, "isochoric_heat_capacity_J_per_K_mol_atoms": {"50 K": 11.7, "100 K": 19.3, "200 K": 23.2, "298 K": 24.1, "600 K": 24.7, "1000 K": 24.9}, "isochoric_specific_heat_at_298_K_J_per_g_K": 0.316, "mean_on_site_force_constant_N_per_m": {"Sr": 78, "P": 100, "Br": 41}, "rms_displacement_along_one_axis_at_298_K_Å": {"Sr": 0.118, "P": 0.11, "Br": 0.138}, "rms_displacement_along_one_axis_at_0_K_Å": {"Sr": 0.045, "P": 0.053, "Br": 0.052}}, "structure": {"cell": {"a": 12.379}, "sites": [["Sr", "24g", 0.125, 0.1173, 0.3673], ["P", "8a", 0.125, 0.125, 0.125], ["Br", "24h", 0.125, 0.376, 0.874]], "relaxed_in": "r²SCAN+rVV10", "starting_structure": "a guess, made by putting other elements into another crystal's structure, and relaxing or resizing it with learned potentials"}, "ground_state": {"method": "r²SCAN+rVV10", "program": "dft", "energy_above_hull_meV_per_atom": 0, "magnetic_order": "none"}, "notes_on_the_results": {"notes": ["The zone's boundary is listed only where a wave doubles the cell. The softest mode there has 58% of its kinetic energy on Sr and 34% on Br.", "The remaining notes are on the crystal's structure and ground state.", "Learned potentials relaxed some other structures of this formula and put them higher, and DFT didn't calculate them, so one may still be lower."]}, "run_times": {"this_property": ["r²SCAN+rVV10 single point (28 atoms, 32 k-points): 43 s on 4 vCPUs (Intel Xeon).", "r²SCAN+rVV10 single point, 14 runs: from 17 s (28 atoms, 32 k-points) to 1.8 min (56 atoms, 16 k-points) on 16 vCPUs, summing to 11 min.", "r²SCAN DFPT permittivity and Born charges with their ground state (28 atoms, 3×3×3 k-mesh, further k-points of its own for the field's response): 55 s on 16 vCPUs (Intel Xeon).", "phonopy, phonon spectrum and thermal properties from given force constants (28 atoms): 3 s on 4 vCPUs (AMD EPYC).", "phonopy, phonon density of states from given force constants (28 atoms): 2 s on 4 vCPUs (AMD EPYC).", "phonopy, phonon dispersion from given force constants (28 atoms): 2 s on 4 vCPUs (AMD EPYC).", "Together these used 3.1 vCPU-hours."]}}